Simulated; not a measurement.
{"material": "P6₃/mmc MoS₂(0001) on Aem2 Bi₂TeO₅(100)", "family": "junctions of semiconductors and insulators", "design": {"substrate": "Bi2TeO5", "film": "MoS2", "fit": 1}, "method": "One abrupt interface between two stoichiometric slabs in vacuum, at 0 K, with the film strained to the substrate. Indices are on the axes of each space group's standard setting. Each crystal was relaxed beforehand in r²SCAN+rVV10 in VASP. The learned potential PET-MAD ranked its faces and endings, and with D3 chose the arrangement, and but for magnetic metals and some other magnets set the film's thinning and inner displacements and each slab's far face, which DFT holds as they are. r²SCAN+rVV10 in our DFT code (PAW, 480 eV, dipole correction) relaxed up to 6 Å on each side of the interface, and the same atoms of each slab alone, for up to three pairs of endings. The values are those of the pair with the highest work of separation less the cost of its two cuts, which is the potential's less what the bare slabs gain in DFT. Band edges are those of the unstrained bulk crystals in HSE06, plus any spin–orbit shift from r²SCAN in VASP, lined up by the atoms' potentials in each slab's middle, and followed to the interface along any field there.", "check_against_measurements": {"summary": "The valence offsets were compared with published measurements on 103 pairs, whatever face was measured, and the conduction offsets on 40, many of them derived from measured gaps. They were 0.91 and 0.93 eV off (root mean square). Half of the valence offsets were within 0.38 eV, but 19 missed by over 1 eV, and the worst by 3.9 eV. Sorted afterwards, those with a face that is said to be made neutral by a partly filled plane, or with a warning of a field, did no better than predicting no change, and those with a gap of over 6 eV were about 1.2 eV off. The work and the dipole are unchecked. About a fifth of the library was added after this comparison: most of its magnets, ordered alloys and semimetals, every crystal of over 24 atoms, and those with Pr, Nd or a noble gas.", "properties": {"valence offset": {"bar": "missed, with a mean error in a change of 0.92 eV, against a bar of 0.35 and 1.76 for predicting no change", "least_change_taken_as_resolved": "0.95 eV"}, "conduction offset": {"bar": "missed, with a mean error in a change of 0.70 eV, against a bar of 0.35 and 1.42 for predicting no change", "least_change_taken_as_resolved": "0.95 eV"}}}, "known_limit": "Our DFT code often warns that a k-mesh, which is shifted off Γ, lacks the crystal's symmetry. For 107 bulk crystals with that warning, the HSE06 gaps were within 0.1 eV of VASP's. Its effect on the slabs is untested.", "warnings": ["Only those faces of Bi₂TeO₅ that have small cells were tried, so it may have one of lower energy.", "Nothing tests how far the two crystals would react in time, or whether this interface could be grown. Other faces, endings or oxygen contents can give very different values."], "substrate": {"formula": "Bi2TeO5", "space_group": "Aem2", "lattice_lengths_A": [11.521, 16.439, 5.494], "face": "(100)", "cells_in_the_ending": 1, "outer_planes_before_relaxing": "O₂, BiTe₂ at 0.7 Å, O₂ at 1.6 Å, O₂ at 2.3 Å", "on_the_relaxed_bare_face": "each element's outermost atom lies at a depth of 0.0 Å for O, 0.6 Å for Bi and 0.7 Å for Te", "hse06_gap_eV": 3.09, "r2scan_rvv10_gap_without_spin_orbit_coupling_eV": 2.47, "spin_orbit_coupling_included": true, "bare_ionisation_energy_eV": 6.16, "bare_electron_affinity_eV": 3.07}, "film": {"formula": "MoS2", "space_group": "P6_3/mmc", "lattice_lengths_A": [3.175, 3.175, 12.402], "face": "(0001)", "cells_in_the_ending": 1, "outer_planes_before_relaxing": "S, Mo at 1.6 Å", "on_the_relaxed_bare_face": "each element's outermost atom lies at a depth of 0.0 Å for S and 1.5 Å for Mo", "note": "The lattice lengths are the unstrained crystal's, and the bare levels the strained film's.", "hse06_gap_eV": 1.45, "r2scan_rvv10_gap_without_spin_orbit_coupling_eV": 1.01, "spin_orbit_coupling_included": true, "bare_ionisation_energy_eV": 5.81, "bare_electron_affinity_eV": 4.37}, "fit": "5 cells of MoS₂(0001) on 1 of Bi₂TeO₅(100), with [1-100] along [001], in 45.2 Å² and 124 atoms; the film is strained by +3.6% and −0.1% in the plane and −0.3% along its normal", "values": {"valence_offset_eV": 0.41, "conduction_offset_eV": -1.23, "work_of_separation_J_per_m2": 0.34, "shortest_distance_across_A": 3.19, "interface_dipole_eV": 0.07, "alignment": "straddling (type I), with the lower conduction edge in MoS₂ and the higher valence edge in MoS₂"}, "standard_errors": {}, "definitions": {"valence_offset_eV": "The film's valence edge less the substrate's.", "conduction_offset_eV": "The film's conduction edge less the substrate's.", "work_of_separation_J_per_m2": "The energy to part the interface into two relaxed slabs, with the film still strained.", "shortest_distance_across_A": "The shortest distance between an atom of the substrate and one of the film.", "interface_dipole_eV": "How far joining raises the film's levels against the substrate's, from where a common vacuum level puts them."}, "search": ["the learned potential PET-MAD, with D3's dispersion, relaxed 32 placings, and has a work of separation of 0.41 J/m² for this one", "Bi₂TeO₅ ends, before relaxing and in one cell of its face, in O₂, BiTe₂ at 0.7 Å, O₂ at 1.6 Å, O₂ at 2.3 Å", "MoS₂ ends, before relaxing and in one cell of its face, in S, Mo at 1.6 Å"], "other_endings": [], "bonding": "shortest distance across 3.19 Å (S–O, the film's atom first); contacts within 1.17 times their covalent radii and 0.7 Å of both atoms' shortest: none", "structure": {"cell_A": [[5.494, 0.0, 0.0], [2.747, 8.22, 0.0], [0.0, 0.0, 60.48]], "symbols": "O O Bi Te Te O O O O O Bi Bi Bi O O O O O O Bi Bi Bi O O O O O Te Te Bi O O O O Bi Te Te O O O O O Bi Bi Bi O O O O O O Bi Bi Bi O O O O O Te Te Bi O O S Mo S S Mo S S Mo S S Mo S S Mo S S Mo S S Mo S S Mo S S Mo S S Mo S S Mo S S Mo S S Mo S S Mo S S Mo S S Mo S S Mo S S Mo S S Mo S S Mo S", "substrate_atoms": 64, "positions_from_the_learned_potential_A": [[7.11, 5.81, 7.46], [1.6, 2.39, 7.46], [5.74, 4.11, 8.04], [2.98, 6.9, 8.15], [2.97, 1.32, 8.16], [4.08, 5.64, 9.0], [4.06, 2.6, 9.0], [7.61, 7.55, 9.68], [2.12, 0.67, 9.69], [6.39, 4.1, 9.98], [2.83, 4.11, 11.02], [5.72, 6.83, 11.15], [5.72, 1.39, 11.15], [7.27, 5.58, 12.2], [1.77, 2.64, 12.2], [4.1, 0.0, 12.41], [1.35, 0.0, 12.41], [4.52, 2.64, 12.62], [4.52, 5.58, 12.62], [2.98, 1.4, 13.67], [2.98, 6.82, 13.67], [5.57, 4.11, 13.79], [3.63, 4.11, 14.82], [4.87, 0.73, 15.14], [4.87, 7.49, 15.14], [1.32, 2.61, 15.82], [6.82, 5.61, 15.82], [5.77, 1.31, 16.66], [5.77, 6.91, 16.66], [2.9, 4.11, 16.74], [4.43, 2.39, 17.41], [4.43, 5.83, 17.41], [7.17, 5.83, 18.92], [1.68, 2.39, 18.92], [5.65, 4.11, 19.59], [3.03, 6.91, 19.67], [3.03, 1.31, 19.67], [4.07, 5.61, 20.52], [4.07, 2.61, 20.52], [7.62, 7.49, 21.2], [2.13, 0.73, 21.2], [6.38, 4.11, 21.52], [2.83, 4.11, 22.54], [5.73, 6.82, 22.67], [5.73, 1.4, 22.67], [7.27, 5.58, 23.72], [1.77, 2.64, 23.72], [4.1, 0.0, 23.93], [1.35, 0.0, 23.93], [4.52, 2.64, 24.12], [4.52, 5.57, 24.12], [2.98, 1.39, 25.19], [2.98, 6.83, 25.19], [5.56, 4.11, 25.31], [3.62, 4.1, 26.31], [4.9, 0.67, 26.59], [4.88, 7.55, 26.63], [1.3, 2.6, 27.32], [6.84, 5.65, 27.3], [5.71, 1.31, 28.15], [5.73, 6.9, 28.17], [2.96, 4.1, 28.26], [4.31, 2.37, 28.78], [4.38, 5.78, 28.8], [5.74, 4.09, 53.02], [1.15, 2.44, 51.48], [5.74, 4.09, 49.94], [1.16, 2.44, 46.89], [5.75, 4.08, 45.35], [1.16, 2.44, 43.8], [5.74, 4.08, 40.71], [1.16, 2.44, 39.17], [5.75, 4.08, 37.63], [1.19, 2.45, 34.59], [5.78, 4.09, 33.05], [1.19, 2.45, 31.51], [2.99, 5.73, 53.02], [3.89, 4.09, 51.48], [2.99, 5.73, 49.94], [3.91, 4.08, 46.89], [3.0, 5.73, 45.35], [3.91, 4.08, 43.8], [3.0, 5.73, 40.71], [3.9, 4.09, 39.17], [3.0, 5.73, 37.63], [3.94, 4.09, 34.6], [3.03, 5.74, 33.06], [3.94, 4.09, 31.53], [5.74, 0.8, 53.02], [3.89, 7.37, 51.48], [5.74, 0.8, 49.94], [3.91, 7.37, 46.89], [5.75, 0.8, 45.35], [3.91, 7.37, 43.8], [5.74, 0.8, 40.71], [3.9, 7.37, 39.17], [5.75, 0.8, 37.63], [3.93, 7.38, 34.6], [0.28, 0.8, 33.06], [3.93, 7.38, 31.52], [5.74, 7.38, 53.02], [6.64, 5.73, 51.48], [5.74, 7.38, 49.94], [6.65, 5.73, 46.89], [5.75, 7.37, 45.35], [6.65, 5.73, 43.8], [5.74, 7.37, 40.71], [6.65, 5.73, 39.17], [5.75, 7.37, 37.63], [6.68, 5.73, 34.59], [5.78, 7.38, 33.06], [6.69, 5.73, 31.51], [2.99, 2.44, 53.02], [3.89, 0.8, 51.48], [2.99, 2.44, 49.94], [3.91, 0.8, 46.89], [3.0, 2.44, 45.35], [3.91, 0.8, 43.8], [3.0, 2.44, 40.71], [3.9, 0.8, 39.17], [3.0, 2.44, 37.63], [3.93, 0.8, 34.6], [3.03, 2.44, 33.06], [3.93, 0.79, 31.52]], "relaxed_positions_A": [[7.11, 5.81, 7.46], [1.6, 2.39, 7.46], [5.74, 4.11, 8.04], [2.98, 6.9, 8.15], [2.97, 1.32, 8.16], [4.08, 5.64, 9.0], [4.06, 2.6, 9.0], [7.61, 7.55, 9.68], [2.12, 0.67, 9.69], [6.39, 4.1, 9.98], [2.83, 4.11, 11.02], [5.72, 6.83, 11.15], [5.72, 1.39, 11.15], [7.27, 5.58, 12.2], [1.77, 2.64, 12.2], [4.1, 0.0, 12.41], [1.35, 0.0, 12.41], [4.52, 2.64, 12.62], [4.52, 5.58, 12.62], [2.98, 1.4, 13.67], [2.98, 6.82, 13.67], [5.57, 4.11, 13.79], [3.63, 4.11, 14.82], [4.87, 0.73, 15.14], [4.87, 7.49, 15.14], [1.32, 2.61, 15.82], [6.82, 5.61, 15.82], [5.77, 1.31, 16.66], [5.77, 6.91, 16.66], [2.9, 4.11, 16.74], [4.43, 2.39, 17.41], [4.43, 5.83, 17.41], [7.17, 5.83, 18.92], [1.68, 2.39, 18.92], [5.65, 4.11, 19.59], [3.03, 6.91, 19.67], [3.03, 1.31, 19.67], [4.07, 5.61, 20.52], [4.07, 2.61, 20.52], [7.62, 7.49, 21.2], [2.13, 0.73, 21.2], [6.38, 4.11, 21.52], [2.83, 4.11, 22.54], [5.73, 6.82, 22.67], [5.73, 1.4, 22.67], [7.27, 5.58, 23.72], [1.77, 2.64, 23.72], [4.1, 0.0, 23.93], [1.35, 0.0, 23.93], [4.53, 2.64, 24.13], [4.53, 5.58, 24.13], [2.97, 1.4, 25.19], [2.97, 6.82, 25.18], [5.57, 4.11, 25.31], [3.61, 4.1, 26.31], [4.86, 0.66, 26.64], [4.86, 7.55, 26.66], [1.33, 2.56, 27.32], [6.83, 5.66, 27.31], [5.72, 1.32, 28.16], [5.72, 6.9, 28.17], [2.95, 4.11, 28.24], [4.36, 2.43, 28.81], [4.38, 5.76, 28.81], [5.8, 4.09, 53.08], [1.21, 2.45, 51.54], [5.8, 4.09, 50.0], [1.23, 2.44, 46.95], [5.82, 4.09, 45.41], [1.23, 2.45, 43.87], [5.81, 4.09, 40.77], [1.22, 2.45, 39.23], [5.81, 4.09, 37.69], [1.2, 2.45, 34.59], [5.79, 4.09, 33.05], [1.21, 2.45, 31.51], [3.06, 5.74, 53.08], [3.96, 4.09, 51.54], [3.06, 5.74, 50.0], [3.97, 4.09, 46.95], [3.07, 5.73, 45.41], [3.97, 4.09, 43.87], [3.06, 5.73, 40.77], [3.97, 4.09, 39.23], [3.07, 5.73, 37.69], [3.95, 4.09, 34.59], [3.05, 5.74, 33.05], [3.95, 4.09, 31.53], [5.8, 0.8, 53.08], [3.96, 7.38, 51.54], [5.8, 0.8, 50.0], [3.97, 7.38, 46.95], [5.82, 0.8, 45.41], [3.97, 7.38, 43.87], [5.81, 0.8, 40.77], [3.97, 7.38, 39.23], [5.81, 0.8, 37.69], [3.95, 7.38, 34.59], [0.29, 0.8, 33.05], [3.94, 7.39, 31.52], [5.8, 7.38, 53.08], [6.71, 5.74, 51.54], [5.8, 7.38, 50.0], [6.72, 5.73, 46.95], [5.82, 7.38, 45.41], [6.72, 5.73, 43.87], [5.81, 7.38, 40.77], [6.72, 5.73, 39.23], [5.81, 7.38, 37.69], [6.69, 5.73, 34.59], [5.79, 7.38, 33.05], [6.7, 5.74, 31.51], [3.06, 2.45, 53.08], [3.96, 0.8, 51.54], [3.06, 2.45, 50.0], [3.97, 0.8, 46.95], [3.07, 2.44, 45.41], [3.97, 0.8, 43.87], [3.06, 2.45, 40.77], [3.97, 0.8, 39.23], [3.07, 2.45, 37.69], [3.95, 0.8, 34.59], [3.05, 2.45, 33.05], [3.94, 0.8, 31.52]], "largest_force_eV_per_A": 0.036}, "run_times": ["structure search with the learned potential PET-MAD and D3 (124 atoms): 285 s on 16 vCPUs (AMD EPYC).", "r²SCAN+rVV10 potentials and edges of a bulk crystal in our DFT code, 2 runs (6 to 32 atoms): 5 to 11 s each on 16 vCPUs (AMD EPYC, Intel Xeon).", "HSE06 band edges of a bulk crystal in our DFT code (32 atoms): 25 s on 60 vCPUs (AMD EPYC).", "HSE06 band edges of a bulk crystal in our DFT code (6 atoms): 6 s on 16 vCPUs (AMD EPYC).", "r²SCAN+rVV10 relaxation of a slab in our DFT code, 3 runs (60 to 124 atoms): 45 to 257 s each on 16 vCPUs (AMD EPYC, Intel Xeon).", "r²SCAN+rVV10 single point of a slab in our DFT code, 3 runs (60 to 124 atoms): 30 to 137 s each on 16 vCPUs (AMD EPYC)."]}